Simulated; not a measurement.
{"series": "Adsorption of compounds of W on fluorinated α-Al₂O₃(0001), with 15.3 bridging F per nm²", "what_changes": "the ligands", "about": "These values are gathered from the members' own records, and the series may have further members that aren't given here. A pair of members is compared in the methods that have both. The methods disagree on it if two put it in opposite orders, each by more than any stated margin, and it's otherwise too close to tell if one is within that margin. Signs are counted likewise. A percentage is null where the mean size is within the margin. Agreement between methods doesn't show that they're right.", "quantities": [{"quantity": "adsorption energy, in eV", "methods_and_checks": ["Plane-wave PAW DFT, with one adsorbate in a periodic slab's cell. A learned potential proposed the poses, r²SCAN+rVV10 relaxed the best, and the other functionals took its lowest structure, which they relaxed again on metals and left as it was elsewhere, so another form may be lower in them. Each value is for the lowest structure found in which the adsorbate stays whole, counted from the clean slab and the free adsorbate, and is negative for binding. A member that reacted in every start, or in effect in its lowest structure, is missing. Reactions weren't searched for and no barrier was calculated, so a member with no remark on a lower product may be only metastable too. Members can also differ in their cell, as each one's coverage shows, and unlike surfaces in their slab's thickness and in how fully they're ended."], "members": [{"member": "WOCl4", "note": "0.7 per nm²; no bond to the surface; its class is unchecked against measurements", "r²SCAN+rVV10": -0.47, "rev-vdW-DF2": -0.39, "RPBE-D3": -0.51, "HSE06-D3": -0.68, "ωB97M-V": -0.51}, {"member": "WCl5", "note": "0.7 per nm²; no bond to the surface; its class is unchecked against measurements", "r²SCAN+rVV10": -0.39, "rev-vdW-DF2": -0.32, "RPBE-D3": -0.43, "HSE06-D3": -0.59, "ωB97M-V": -0.43}, {"member": "WF6", "note": "0.7 per nm²; no bond to the surface; its class is unchecked against measurements", "r²SCAN+rVV10": -0.28, "rev-vdW-DF2": -0.19, "RPBE-D3": -0.26, "HSE06-D3": -0.35, "ωB97M-V": -0.27}, {"member": "WCl6", "note": "0.7 per nm²; no bond to the surface; its class is unchecked against measurements", "r²SCAN+rVV10": -0.38, "rev-vdW-DF2": -0.31, "RPBE-D3": -0.4, "HSE06-D3": -0.56, "ωB97M-V": -0.41}, {"member": "W(CO)6", "note": "0.7 per nm²; no bond to the surface; its class is unchecked against measurements", "r²SCAN+rVV10": -0.4, "rev-vdW-DF2": -0.3, "RPBE-D3": -0.39, "HSE06-D3": -0.49, "ωB97M-V": -0.41}, {"member": "W(NtBu)2(NMe2)2", "note": "0.7 per nm²; no bond to the surface; its class is unchecked against measurements", "r²SCAN+rVV10": -0.71, "rev-vdW-DF2": -0.61, "RPBE-D3": -0.76, "HSE06-D3": -0.91, "ωB97M-V": -0.79}], "agreement": {"margin": 0.05, "all methods": {"on_each_member's_sign": {"agree": 6, "disagree": 0}, "on_each_pair's_order": {"agree": 12, "disagree": 0, "too_close_to_tell": 3}}, "rev-vdW-DF2 against r²SCAN+rVV10": {"on_each_member's_sign": {"agree": 6, "disagree": 0}, "on_each_pair's_order": {"agree": 12, "disagree": 0, "too_close_to_tell": 3}, "mean_difference": 0.085, "mean_absolute_difference_as_percent_of_the_mean_size": 19.4, "mean_absolute_difference_in_changes_between_members_as_percent_of_their_mean_size": 10.3}, "RPBE-D3 against r²SCAN+rVV10": {"on_each_member's_sign": {"agree": 6, "disagree": 0}, "on_each_pair's_order": {"agree": 12, "disagree": 0, "too_close_to_tell": 3}, "mean_difference": -0.02, "mean_absolute_difference_as_percent_of_the_mean_size": 6.8, "mean_absolute_difference_in_changes_between_members_as_percent_of_their_mean_size": 21.4}, "HSE06-D3 against r²SCAN+rVV10": {"on_each_member's_sign": {"agree": 6, "disagree": 0}, "on_each_pair's_order": {"agree": 12, "disagree": 0, "too_close_to_tell": 3}, "mean_difference": -0.158, "mean_absolute_difference_as_percent_of_the_mean_size": 36.1, "mean_absolute_difference_in_changes_between_members_as_percent_of_their_mean_size": 43.2}, "ωB97M-V against r²SCAN+rVV10": {"on_each_member's_sign": {"agree": 6, "disagree": 0}, "on_each_pair's_order": {"agree": 12, "disagree": 0, "too_close_to_tell": 3}, "mean_difference": -0.0317, "mean_absolute_difference_as_percent_of_the_mean_size": 8.0, "mean_absolute_difference_in_changes_between_members_as_percent_of_their_mean_size": 22.6}}}]}